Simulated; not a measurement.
{"series": "Diffusion of Mo along interfaces of Cu (fcc)", "what_changes": "the liner or cap", "about": "These values are gathered from the members' own records, and the series may have further members that aren't given here. A pair of members is compared in the methods that have both. The methods disagree on it if two put it in opposite orders, each by more than any stated margin, and it's otherwise too close to tell if one is within that margin. Signs are counted likewise. A percentage is null where the mean size is within the margin. Agreement between methods doesn't show that they're right.", "quantities": [{"quantity": "activation energy in the easiest direction, in eV", "methods_and_checks": ["r²SCAN forms and saddles in the DFT code, from a learned potential's search, with the other methods as single points on those structures, scaled to their own lattices. They're at 0 K, with one defect in a small periodic cell. Each activation energy counts from the lowest state in its own cell, so an interface that binds the mover can have a higher one than the crystal and still carry more. H, B, C, N and O were made to travel only as interstitials. Guests weren't tried inside the liner or cap. This sort missed its lab check, of activation energies along wires' interfaces. Differences between liners or caps were off by 0.39 eV, or 128% of their measured size. Real liners and caps are often amorphous, and ours are crystals."], "members": [{"member": "coincidence interface of Cu(111) with N-terminated WC-type TaN(0001)", "note": "For Mo on a site, at the interface: in its lowest form the two sides have sheared by 0.4 Å, which one defect couldn't do to a wide interface, so its energy depends on the cell's coverage. For Mo in place of Cu, with one Cu vacancy, at the interface: its highest hop along [-101] moves 10 atoms at once, by 11.1 Å in all, in a cell only 8.8 Å wide, so its barrier may depend on that width.", "r²SCAN": 2.23, "PBEsol": 2.47, "RPBE": 2.42}, {"member": "coincidence interface of Cu(111) with Ru(0001)", "note": "This cell has three times the area of our usual one for this interface, in which a defect can join its own image, so other movers' values in that one aren't strictly comparable.", "r²SCAN": 1.67, "PBEsol": 1.78, "RPBE": 1.56}, {"member": "coincidence interface of Cu(111) with Si-terminated 3C-SiC(111)", "r²SCAN": 2.81, "PBEsol": 3.02, "RPBE": 2.73}, {"member": "coincidence interface of Cu(111) with Ta-terminated WC-type TaN(0001)", "note": "For Mo in place of Cu, with one Cu vacancy, at the interface: its highest hop along [-101] moves 5 atoms at once, by 7.5 Å in all, in a cell only 8.8 Å wide, so its barrier may depend on that width.", "r²SCAN": 1.44, "PBEsol": 1.57, "RPBE": 1.31}, {"member": "coincidence interface of Cu(111) with Ti-terminated TiN(111)", "r²SCAN": 1.6, "PBEsol": 1.75, "RPBE": 1.54}, {"member": "coincidence interface of Cu(111) with bcc Ta(110)", "note": "For Mo in place of Cu, with one Cu vacancy, at the interface: at its highest point in either direction the two sides have sheared by 0.6 Å, which one defect couldn't do to a wide interface, so that barrier may depend on the cell's width.", "r²SCAN": 1.85, "PBEsol": 1.95, "RPBE": 1.69}, {"member": "coincidence interface of Cu(111) with β-Si3N4(0001)", "r²SCAN": 1.63, "PBEsol": 1.94, "RPBE": 1.7}], "agreement": {"margin": 0.05, "all methods": {"on_each_member's_sign": {"agree": 7, "disagree": 0}, "on_each_pair's_order": {"agree": 17, "disagree": 0, "too_close_to_tell": 4}}, "PBEsol against r²SCAN": {"on_each_member's_sign": {"agree": 7, "disagree": 0}, "on_each_pair's_order": {"agree": 17, "disagree": 0, "too_close_to_tell": 4}, "mean_difference": 0.179, "mean_absolute_difference_as_percent_of_the_mean_size": 9.4, "mean_absolute_difference_in_changes_between_members_as_percent_of_their_mean_size": 17.4}, "RPBE against r²SCAN": {"on_each_member's_sign": {"agree": 7, "disagree": 0}, "on_each_pair's_order": {"agree": 17, "disagree": 0, "too_close_to_tell": 4}, "mean_difference": -0.04, "mean_absolute_difference_as_percent_of_the_mean_size": 6.0, "mean_absolute_difference_in_changes_between_members_as_percent_of_their_mean_size": 26.8}}}, {"quantity": "segregation energy of the lowest state, in eV (negative where it's bound)", "methods_and_checks": ["r²SCAN forms and saddles in the DFT code, from a learned potential's search, with the other methods as single points on those structures, scaled to their own lattices. They're at 0 K, with one defect in a small periodic cell. Each activation energy counts from the lowest state in its own cell, so an interface that binds the mover can have a higher one than the crystal and still carry more. H, B, C, N and O were made to travel only as interstitials. Guests weren't tried inside the liner or cap. This sort missed its lab check, of activation energies along wires' interfaces. Differences between liners or caps were off by 0.39 eV, or 128% of their measured size. Real liners and caps are often amorphous, and ours are crystals."], "members": [{"member": "coincidence interface of Cu(111) with N-terminated WC-type TaN(0001)", "note": "For Mo on a site, at the interface: in its lowest form the two sides have sheared by 0.4 Å, which one defect couldn't do to a wide interface, so its energy depends on the cell's coverage. For Mo in place of Cu, with one Cu vacancy, at the interface: its highest hop along [-101] moves 10 atoms at once, by 11.1 Å in all, in a cell only 8.8 Å wide, so its barrier may depend on that width.", "r²SCAN": -2.17, "PBEsol": -2.22, "RPBE": -2.36}, {"member": "coincidence interface of Cu(111) with Ru(0001)", "note": "This cell has three times the area of our usual one for this interface, in which a defect can join its own image, so other movers' values in that one aren't strictly comparable.", "r²SCAN": -1.27, "PBEsol": -1.2, "RPBE": -1.24}, {"member": "coincidence interface of Cu(111) with Si-terminated 3C-SiC(111)", "r²SCAN": -1.28, "PBEsol": -1.25, "RPBE": -1.18}, {"member": "coincidence interface of Cu(111) with Ta-terminated WC-type TaN(0001)", "note": "For Mo in place of Cu, with one Cu vacancy, at the interface: its highest hop along [-101] moves 5 atoms at once, by 7.5 Å in all, in a cell only 8.8 Å wide, so its barrier may depend on that width.", "r²SCAN": -1.13, "PBEsol": -1.03, "RPBE": -1.1}, {"member": "coincidence interface of Cu(111) with Ti-terminated TiN(111)", "r²SCAN": -1.0, "PBEsol": -0.89, "RPBE": -0.91}, {"member": "coincidence interface of Cu(111) with bcc Ta(110)", "note": "For Mo in place of Cu, with one Cu vacancy, at the interface: at its highest point in either direction the two sides have sheared by 0.6 Å, which one defect couldn't do to a wide interface, so that barrier may depend on the cell's width.", "r²SCAN": -1.19, "PBEsol": -1.12, "RPBE": -1.14}, {"member": "coincidence interface of Cu(111) with β-Si3N4(0001)", "r²SCAN": -0.63, "PBEsol": -0.47, "RPBE": -0.63}], "agreement": {"margin": 0.05, "all methods": {"on_each_member's_sign": {"agree": 7, "disagree": 0}, "on_each_pair's_order": {"agree": 18, "disagree": 0, "too_close_to_tell": 3}}, "PBEsol against r²SCAN": {"on_each_member's_sign": {"agree": 7, "disagree": 0}, "on_each_pair's_order": {"agree": 20, "disagree": 0, "too_close_to_tell": 1}, "mean_difference": 0.07, "mean_absolute_difference_as_percent_of_the_mean_size": 6.8, "mean_absolute_difference_in_changes_between_members_as_percent_of_their_mean_size": 15.4}, "RPBE against r²SCAN": {"on_each_member's_sign": {"agree": 7, "disagree": 0}, "on_each_pair's_order": {"agree": 18, "disagree": 0, "too_close_to_tell": 3}, "mean_difference": 0.0157, "mean_absolute_difference_as_percent_of_the_mean_size": 5.7, "mean_absolute_difference_in_changes_between_members_as_percent_of_their_mean_size": 20.1}}}, {"quantity": "activation energy in the easiest direction less the perfect crystal's, in eV", "methods_and_checks": ["r²SCAN forms and saddles in the DFT code, from a learned potential's search, with the other methods as single points on those structures, scaled to their own lattices. They're at 0 K, with one defect in a small periodic cell. Each activation energy counts from the lowest state in its own cell, so an interface that binds the mover can have a higher one than the crystal and still carry more. H, B, C, N and O were made to travel only as interstitials. Guests weren't tried inside the liner or cap. This sort missed its lab check, of activation energies along wires' interfaces. Differences between liners or caps were off by 0.39 eV, or 128% of their measured size. Real liners and caps are often amorphous, and ours are crystals."], "members": [{"member": "coincidence interface of Cu(111) with N-terminated WC-type TaN(0001)", "note": "For Mo on a site, at the interface: in its lowest form the two sides have sheared by 0.4 Å, which one defect couldn't do to a wide interface, so its energy depends on the cell's coverage. For Mo in place of Cu, with one Cu vacancy, at the interface: its highest hop along [-101] moves 10 atoms at once, by 11.1 Å in all, in a cell only 8.8 Å wide, so its barrier may depend on that width.", "r²SCAN": 0.26, "PBEsol": 0.3, "RPBE": 0.54}, {"member": "coincidence interface of Cu(111) with Ru(0001)", "note": "This cell has three times the area of our usual one for this interface, in which a defect can join its own image, so other movers' values in that one aren't strictly comparable.", "r²SCAN": -0.31, "PBEsol": -0.39, "RPBE": -0.32}, {"member": "coincidence interface of Cu(111) with Si-terminated 3C-SiC(111)", "r²SCAN": 0.84, "PBEsol": 0.85, "RPBE": 0.85}, {"member": "coincidence interface of Cu(111) with Ta-terminated WC-type TaN(0001)", "note": "For Mo in place of Cu, with one Cu vacancy, at the interface: its highest hop along [-101] moves 5 atoms at once, by 7.5 Å in all, in a cell only 8.8 Å wide, so its barrier may depend on that width.", "r²SCAN": -0.53, "PBEsol": -0.6, "RPBE": -0.56}, {"member": "coincidence interface of Cu(111) with Ti-terminated TiN(111)", "r²SCAN": -0.37, "PBEsol": -0.42, "RPBE": -0.33}, {"member": "coincidence interface of Cu(111) with bcc Ta(110)", "note": "For Mo in place of Cu, with one Cu vacancy, at the interface: at its highest point in either direction the two sides have sheared by 0.6 Å, which one defect couldn't do to a wide interface, so that barrier may depend on the cell's width.", "r²SCAN": -0.13, "PBEsol": -0.23, "RPBE": -0.18}, {"member": "coincidence interface of Cu(111) with β-Si3N4(0001)", "r²SCAN": -0.34, "PBEsol": -0.23, "RPBE": -0.17}], "agreement": {"margin": 0.05, "all methods": {"on_each_member's_sign": {"agree": 7, "disagree": 0}, "on_each_pair's_order": {"agree": 17, "disagree": 0, "too_close_to_tell": 4}}, "PBEsol against r²SCAN": {"on_each_member's_sign": {"agree": 7, "disagree": 0}, "on_each_pair's_order": {"agree": 17, "disagree": 0, "too_close_to_tell": 4}, "mean_difference": -0.02, "mean_absolute_difference_as_percent_of_the_mean_size": 16.5, "mean_absolute_difference_in_changes_between_members_as_percent_of_their_mean_size": 17.0}, "RPBE against r²SCAN": {"on_each_member's_sign": {"agree": 7, "disagree": 0}, "on_each_pair's_order": {"agree": 17, "disagree": 0, "too_close_to_tell": 4}, "mean_difference": 0.0586, "mean_absolute_difference_as_percent_of_the_mean_size": 21.2, "mean_absolute_difference_in_changes_between_members_as_percent_of_their_mean_size": 25.8}}}, {"quantity": "activation energy of that mover's dilute flux in the easiest direction less the perfect crystal's, in eV (with the segregation energy counted)", "methods_and_checks": ["r²SCAN forms and saddles in the DFT code, from a learned potential's search, with the other methods as single points on those structures, scaled to their own lattices. They're at 0 K, with one defect in a small periodic cell. Each activation energy counts from the lowest state in its own cell, so an interface that binds the mover can have a higher one than the crystal and still carry more. H, B, C, N and O were made to travel only as interstitials. Guests weren't tried inside the liner or cap. This sort missed its lab check, of activation energies along wires' interfaces. Differences between liners or caps were off by 0.39 eV, or 128% of their measured size. Real liners and caps are often amorphous, and ours are crystals."], "members": [{"member": "coincidence interface of Cu(111) with N-terminated WC-type TaN(0001)", "note": "For Mo on a site, at the interface: in its lowest form the two sides have sheared by 0.4 Å, which one defect couldn't do to a wide interface, so its energy depends on the cell's coverage. For Mo in place of Cu, with one Cu vacancy, at the interface: its highest hop along [-101] moves 10 atoms at once, by 11.1 Å in all, in a cell only 8.8 Å wide, so its barrier may depend on that width.", "r²SCAN": -1.91, "PBEsol": -1.93, "RPBE": -1.81}, {"member": "coincidence interface of Cu(111) with Ru(0001)", "note": "This cell has three times the area of our usual one for this interface, in which a defect can join its own image, so other movers' values in that one aren't strictly comparable.", "r²SCAN": -1.57, "PBEsol": -1.59, "RPBE": -1.56}, {"member": "coincidence interface of Cu(111) with Si-terminated 3C-SiC(111)", "r²SCAN": -0.44, "PBEsol": -0.41, "RPBE": -0.33}, {"member": "coincidence interface of Cu(111) with Ta-terminated WC-type TaN(0001)", "note": "For Mo in place of Cu, with one Cu vacancy, at the interface: its highest hop along [-101] moves 5 atoms at once, by 7.5 Å in all, in a cell only 8.8 Å wide, so its barrier may depend on that width.", "r²SCAN": -1.66, "PBEsol": -1.64, "RPBE": -1.66}, {"member": "coincidence interface of Cu(111) with Ti-terminated TiN(111)", "r²SCAN": -1.38, "PBEsol": -1.31, "RPBE": -1.24}, {"member": "coincidence interface of Cu(111) with bcc Ta(110)", "note": "For Mo in place of Cu, with one Cu vacancy, at the interface: at its highest point in either direction the two sides have sheared by 0.6 Å, which one defect couldn't do to a wide interface, so that barrier may depend on the cell's width.", "r²SCAN": -1.32, "PBEsol": -1.35, "RPBE": -1.33}, {"member": "coincidence interface of Cu(111) with β-Si3N4(0001)", "r²SCAN": -0.97, "PBEsol": -0.7, "RPBE": -0.8}], "agreement": {"margin": 0.05, "all methods": {"on_each_member's_sign": {"agree": 7, "disagree": 0}, "on_each_pair's_order": {"agree": 19, "disagree": 1, "too_close_to_tell": 1}}, "PBEsol against r²SCAN": {"on_each_member's_sign": {"agree": 7, "disagree": 0}, "on_each_pair's_order": {"agree": 19, "disagree": 0, "too_close_to_tell": 2}, "mean_difference": 0.0457, "mean_absolute_difference_as_percent_of_the_mean_size": 5.0, "mean_absolute_difference_in_changes_between_members_as_percent_of_their_mean_size": 18.7}, "RPBE against r²SCAN": {"on_each_member's_sign": {"agree": 7, "disagree": 0}, "on_each_pair's_order": {"agree": 20, "disagree": 1}, "mean_difference": 0.0743, "mean_absolute_difference_as_percent_of_the_mean_size": 5.8, "mean_absolute_difference_in_changes_between_members_as_percent_of_their_mean_size": 15.2}}}]}